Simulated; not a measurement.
{"property": "energy of slip along a plane", "host": "Pt3Ti", "host_structure": "L1₂", "slip": "slip by 1/6[1 1 -2] on (1 1 1)", "series": ["The slip by 1/6[1 1 -2] on (1 1 1) in L1₂ crystals", "Slip in L1₂ Pt3Ti"], "definition": "It's the generalised stacking-fault energy: the excess over the perfect crystal, for each unit of area, as the crystal above a plane slips on that below. Its highest value is the unstable fault energy, and isn't a dislocation's Peierls barrier. On the straight path the atoms and the cell relax only along the normal. No atom relaxes along the vector, and the plane keeps its smallest cell, so a lower route may exist. Where the plane has unlike gaps between its layers of atoms, the curve is for one of them, which the structure shows.", "method": "r²SCAN, with plane waves and PAW, in a leaning periodic cell of 40 atoms with no vacuum, and one slip plane in its 23 Å. The learned potential PET-MAD mapped 77 shifts, up to 0.6 Å to either side of the straight path. It found no route over 4% lower, and r²SCAN's top fell by under 2% when it was shaken and freed sideways. The plane waves faded out smoothly about a cutoff of 570 eV, with Gaussian smearing of 0.2 eV, and energies are taken to zero width. It was relaxed on 6×6×1 k-points, and its energy is on 10×10×2. The DFT code's search for lower electronic states ran on each final structure, on the coarser mesh, and included magnetic ones. PBEsol, RPBE and LDA repeated the highest points and the end as single points on r²SCAN's structures, at 330, 330 and 330 eV. The structures were scaled by 0.995 for PBEsol, 1.013 for RPBE and 0.988 for LDA, which brings the pure host to that functional's own volume. There is no spin–orbit coupling, and no vibration or temperature. Neighbours are listed out to 3.38 Å, or to 1.22 times the nearest one's distance if that is more.", "known_errors": "The energy of slip hasn't been checked against measurements. Cells half as long again moved six curves' tops by 0.3% on average. A search on a wider grid, with about four times the points, found no lower unbroken path for any of 20 curves drawn at random.", "doubts": ["Some of these results are doubtful; see the notes after them."], "geometry_r2SCAN": {"vector_in_the_printed_cells_ang": [-1.386, -0.8, 0.0], "its_length_ang": 1.601, "gap_between_the_atomic_planes_ang": 2.264}, "straight_path": {"highest_energy_mJ_per_m2": {"r2SCAN": 610, "PBEsol": 593, "RPBE": 532, "LDA": 607}, "agreement": "The methods agree on the sign. They span 78, or 13% of their mean size.", "its_share_of_the_vector": 1.0, "remark": "The energy rises to the end, so no barrier holds the fault there.", "steepest_slope_r2SCAN_GPa": 7.39, "curve_r2SCAN": {"share_of_the_vector": [0.1, 0.2, 0.3, 0.4, 0.5, 0.6, 0.7, 0.8, 0.9, 1.0], "energy_mJ_per_m2": [42.3, 145, 261, 353, 412, 446, 468, 494, 538, 610], "restoring_stress_GPa": [5.01, 7.26, 6.76, 4.73, 2.8, 1.61, 1.31, 1.94, 3.32, 4.49], "expansion_along_the_normal_ang": [0.01, 0.02, 0.05, 0.07, 0.08, 0.08, 0.08, 0.08, 0.08, 0.09], "largest_moment_muB": [0.0, 0.0, 0.0, 0.0, 0.0, 0.0, 0.0, 0.0, 0.0, 0.16], "shortest_distance_across_the_plane_ang": ["Pt–Ti 2.73", "Pt–Ti 2.72", "Pt–Ti 2.71", "Ti–Pt 2.72", "Ti–Pt 2.73", "Pt–Ti 2.74", "Ti–Pt 2.76", "Pt–Pt 2.78", "Pt–Pt 2.81", "Pt–Pt 2.83"]}, "at_the_highest_point_r2SCAN": {"on_the_coarser_mesh_mJ_per_m2": 589, "nearest_inequivalent_atoms": [{"element": "Ti", "height_ang": -3.28, "neighbours_ang": "1 Pt at 2.649, 2 Pt at 2.678, 6 Pt at 2.777, 3 Pt at 2.887", "bader_charge_e": 1.7, "moment_muB": -0.0}, {"element": "Ti", "height_ang": -1.2, "neighbours_ang": "3 Pt at 2.736, 6 Pt at 2.774, 2 Pt at 2.892, 1 Ti at 2.955", "bader_charge_e": 1.63, "moment_muB": 0.16}, {"element": "Pt", "height_ang": -1.16, "neighbours_ang": "1 Ti at 2.649, 2 Pt at 2.768, 4 Pt at 2.773, 2 Ti at 2.773, 2 Pt at 2.858, 1 Pt at 2.888", "bader_charge_e": -0.45, "moment_muB": -0.0}, {"element": "Pt", "height_ang": -1.13, "neighbours_ang": "1 Ti at 2.678, 4 Pt at 2.773, 2 Ti at 2.774, 2 Pt at 2.798, 1 Pt at 2.828, 1 Pt at 2.858, 1 Ti at 2.892", "bader_charge_e": -0.63, "moment_muB": 0.0}, {"element": "Pt", "height_ang": 1.2, "neighbours_ang": "1 Ti at 2.678, 4 Pt at 2.773, 2 Ti at 2.774, 2 Pt at 2.798, 1 Pt at 2.828, 1 Pt at 2.858, 1 Ti at 2.892", "bader_charge_e": -0.63, "moment_muB": 0.0}, {"element": "Ti", "height_ang": 1.28, "neighbours_ang": "3 Pt at 2.736, 6 Pt at 2.774, 2 Pt at 2.892, 1 Ti at 2.955", "bader_charge_e": 1.63, "moment_muB": 0.16}], "cell_ang": [[5.545, 0.0, 0.0], [2.773, 4.802, 0.0], [1.386, 0.8, 22.732]], "atoms_ang": ["Pt 4.159 4.002 1.084", "Pt 5.545 1.601 1.084", "Pt 6.932 4.002 1.084", "Ti 2.773 1.601 1.079", "Pt 4.159 0.800 3.345", "Pt 2.773 3.202 3.345", "Pt 1.386 0.800 3.345", "Ti 5.545 3.202 3.379", "Pt 6.932 2.401 5.602", "Pt 5.545 4.802 5.602", "Pt 4.159 2.401 5.605", "Ti 8.318 4.802 5.603", "Pt 4.159 4.002 7.859", "Pt 5.545 1.601 7.859", "Pt 6.932 4.002 7.857", "Ti 2.773 1.601 8.006", "Pt 4.159 0.800 10.153", "Pt 2.773 3.202 10.153", "Pt 1.386 0.800 10.117", "Ti 5.545 3.202 10.077", "Pt 5.545 1.601 12.485", "Pt 4.159 4.002 12.485", "Pt 2.773 1.601 12.521", "Ti 6.932 4.002 12.561", "Pt 2.773 3.202 14.780", "Pt 4.159 0.800 14.780", "Pt 5.545 3.202 14.782", "Ti 1.386 0.800 14.633", "Pt 5.545 4.802 17.036", "Pt 6.932 2.401 17.036", "Pt 8.318 4.802 17.034", "Ti 4.159 2.401 17.036", "Pt 5.545 1.601 19.294", "Pt 4.159 4.002 19.294", "Pt 2.773 1.601 19.294", "Ti 6.932 4.002 19.260", "Pt 2.773 3.202 21.555", "Pt 4.159 0.800 21.555", "Pt 5.545 3.202 21.554", "Ti 1.386 0.800 21.559"]}}, "straight_path's_end": "It still bears a restoring stress of +4.5 GPa in r²SCAN, so it isn't at a minimum, and its energy would fall if it relaxed along the vector.", "energy_at_the_straight_path's_end_mJ_per_m2": {"r2SCAN": 610, "PBEsol": 593, "RPBE": 532, "LDA": 607}, "perfect_crystal_r2SCAN": {"space_group": "Pm-3m (221)", "unstrained_cell_to_which_the_indices_refer": {"a_ang": 3.921, "b_ang": 3.921, "c_ang": 3.921, "alpha": 90.0, "beta": 90.0, "gamma": 90.0}, "bulk_modulus_at_fixed_shape_and_sites_GPa": 258, "atoms": [{"element": "Pt", "neighbours_ang": "8 Pt at 2.773, 4 Ti at 2.773", "bader_charge_e": -0.57}, {"element": "Ti", "neighbours_ang": "12 Pt at 2.773", "bader_charge_e": 1.7}]}, "notes_on_the_results": {"doubts": ["r²SCAN gave atoms moments of up to 0.16 μB, though the host isn't a magnet. It tends to overstate metals' magnetism."]}, "run_times": ["r²SCAN relaxation of the perfect crystal, in the DFT code (4 atoms): 29 s on 8 vCPUs (AMD EPYC).", "a search of paths of slip on the learned potential PET-MAD (24 atoms): 30 s on 16 vCPUs (Intel Xeon).", "r²SCAN single points of the perfect crystal, in the DFT code (40 atoms): 1,612 s on 8 vCPUs (Intel Xeon).", "r²SCAN relaxations and single points along a slip, in the DFT code, 11 runs (40 atoms): 401 to 902 s each on 16 vCPUs (AMD EPYC 9755, Intel Xeon 6975P-C).", "PBEsol search for the perfect crystal's volume, in the DFT code (4 atoms): 9 s on 8 vCPUs (Intel Xeon).", "PBEsol single points on r²SCAN's structures, in the DFT code (40 atoms): 586 s on 16 vCPUs (AMD EPYC 9755).", "RPBE search for the perfect crystal's volume, in the DFT code (4 atoms): 10 s on 8 vCPUs (Intel Xeon).", "RPBE single points on r²SCAN's structures, in the DFT code (40 atoms): 823 s on 16 vCPUs (Intel Xeon).", "LDA search for the perfect crystal's volume, in the DFT code (4 atoms): 8 s on 8 vCPUs (Intel Xeon).", "LDA single points on r²SCAN's structures, in the DFT code (40 atoms): 390 s on 16 vCPUs (Intel Xeon)."]}